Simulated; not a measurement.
{"formula": "Ra(BF4)Cl", "space_group": "Pmn2_1", "property": "orbital make-up of the electronic states", "method": {"name": "r²SCAN, with Löwdin's projections of the states", "program": "our DFT code", "known_error": "In our tests on 61 crystals, our DFT code and VASP agreed within 0.05 eV on a centre and 1 point on a share nine times in ten, but another choice of orbitals often changes a share by 10 to 60% of itself, and typically moves a centre by 0.1 eV, or by 0.3 for an early metal's d and 0.7 for a metal's p."}, "notes": ["Our DFT code projects the states on free atoms' orbitals, made orthogonal by Löwdin's method, and our own script averages over energy, so counts and shares are approximate.", "A shell's centre is the mean energy of the middle 80% of its filled states, over all its element's atoms, and its marks are the means around their 10% and 90% points. Its count includes its share of the bonds, so a formally empty shell has one too.", "What a shell has below the lowest energy that is counted, as in the 2s bands of N, O and F, is left out, so its count can be short.", "Energies are from the valence-band top, and states are counted down to −12 eV. A shell may have gaps between its marks, so its centre is a mean and needn't be a level. Weight in a distant band can pull a mark far out, and the centre too.", "The shares of the highest filled and the lowest empty state are means over any states that are degenerate with them. Those within 0.3 eV can differ, since a flatter band nearby can outweigh that state.", "The empty d shell of Ra is projected on for the shares, and not for the counts.", "The d shell of Ra is wide enough to take in part of the neighbours' states, so its weight in the filled states can be too high.", "The values leave out spin–orbit coupling.", "The remaining notes are on the crystal's structure and ground state.", "Nearly all the compounds of Ra from which the hull is built are copies of like elements' compounds, so a missing competing phase is likelier than usual.", "The gap of a halide in r²SCAN is typically 25 to 35% too narrow, by our tests."], "caution": "Some of these results are doubtful; see the notes after them.", "structure": {"cell": {"a": 5.338, "b": 9.584, "c": 4.824}, "sites": [["Ra", "2a", 0, 0.2043, 0], ["B", "2a", 0, 0.6335, 0.0835], ["Cl", "2a", 0, 0.9801, 0.499], ["F", "2a", 0, 0.4956, -0.0035], ["F", "2a", 0, 0.6428, 0.3734], ["F", "4b", 0.2164, 0.7018, 0.984]], "relaxed_in": "r²SCAN", "starting_structure": "a guess, made by putting other elements into another crystal's structure, with its cell estimated from like compounds, by learned potentials and a fit to DFT's volumes"}, "values": {"filled_shells": {"B 2p": {"electrons_per_atom": 0.8, "centre_eV": -6.66, "lower_mark_eV": -7.1, "upper_mark_eV": -6.0}, "Cl 3p": {"electrons_per_atom": 5.8, "centre_eV": -0.81, "lower_mark_eV": -1.4, "upper_mark_eV": -0.2}, "F 2p": {"electrons_per_atom": 5.6, "centre_eV": -4.48, "lower_mark_eV": -7.4, "upper_mark_eV": -2.9}}, "shares_within_0.3_eV_of_the_valence_band_top_percent": {"Cl 3p": 95, "Ra 6d": 3, "the rest": 2}, "shares_within_0.3_eV_of_the_conduction_band_bottom_percent": {"Ra 6d": 1, "Cl 3p": 1, "F 2p": 1, "B 2p": 1, "the rest": 97}, "shares_of_the_highest_filled_state_percent": {"Cl 3p": 95, "Ra 6d": 3, "the rest": 2}, "shares_of_the_lowest_empty_state_percent": {"the rest": 100}}, "ground_state": {"method": "r²SCAN", "program": "our DFT code", "energy_above_hull_meV_per_atom": 0, "magnetic_order": "none"}, "notes_on_the_results": {"notes": ["The rest of the states lies in shells that aren't named, such as most elements' outer s, or in no orbital, as between the atoms. At the conduction-band bottom it is so large that the named shells are a poor description. Most metals' empty p shells aren't projected on, so their neighbours' counts and shares take in part of that weight."]}, "run_times": {"this_property": ["Our DFT code, r²SCAN single point with density of states, 2 runs (14 atoms, 75 k-points, 792-point k-mesh for the density of states): 40 to 46 s each on 16 vCPUs (Intel Xeon).", "Of these, the runs added for the analysis of the shells (methods run: r²SCAN) used 12 vCPU-minutes.", "Of these, the runs added for the analysis of the band edges (methods run: r²SCAN) used 11 vCPU-minutes.", "A calculation may also rest on runs that weren't added for it."]}}